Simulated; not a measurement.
{"property": "nucleation of a metal on a surface: a small cluster, flat against heaped", "metal": "Pt", "atoms": 6, "substrate": "Si(111), with one CH₃ on each top Si atom", "series": ["Pt clusters on Si(111), with one CH₃ on each top Si atom, by the number of atoms", "Clusters of 6 atoms on Si(111), with one CH₃ on each top Si atom, by the metal", "Clusters of 6 Pt atoms, by the substrate"], "slab": "The slab was cut from the bulk crystal, with 3 bilayers and an H-capped back. The lowest bilayer and its H are held. Its cell has 99 atoms. A cluster on top may be only metastable, and bindings can't be compared between metals here.", "method": "Plane-wave PAW DFT, with a dipole correction, a 2×2 k-mesh and 0.03 eV of Gaussian smearing, from which the energies are extrapolated to none. r²SCAN+rVV10 (cutoff 570 eV) chose the structures. PBEsol (510 eV) and rev-vdW-DF2 (510 eV) relaxed those again wherever they give a value, with no wider search. All are on r²SCAN+rVV10's lattice. HSE06+D3(BJ) (510 eV) gives single points on r²SCAN+rVV10's structures. In the DFT code each final energy had a search for lower electronic states with collinear spins, which doesn't try every magnetic order. There is no spin–orbit, zero-point or thermal term, and no vibrations were calculated. The free atom is in each method's lowest state, which needn't be the real atom's.", "search": "The learned potentials PET-MAD-S v1.6.0 and PET-OMat-S v1.0.0 (with D3) and a third one relaxed 598 random, grown and altered starts, some of them as deep as the lone adatom, and any that split or came within 4.3 Å of its periodic image was dropped. r²SCAN+rVV10 at 450 eV on a 1×1 k-mesh shifted off Γ began to relax 28 of their low structures, and went on with 13, of which 6 had the full settings. A potential also chose some of the relaxations' steps, but every structure here ends on DFT's own forces (at most 0.06 eV/Å, or 0.08 in the other relaxed methods).", "definitions": "A cluster is heaped if an atom sits on top of others, or stands over 1.2 Å above one and clearly further from the slab, so an upright one counts. Any other is called flat, and can be tilted, puckered or even three-dimensional. Either may be a saddle. One under which a bond of the slab has parted counts apart, as reacted. Reactions, alloying and defects weren't searched for. But for their difference, the energies are of the lower of flat and heaped, and a positive binding is a gain.", "known_errors": "This method missed our own marks against measurements. In r²SCAN+rVV10, dimers' binding on metals had a median error of 47% (0.09 eV; always guessing the measured median gives 34%), too strong in 6 of 14, with the right sign in 10 of 11 changes over 0.1 eV. Lone atoms' binding, nearly all on metals, had a median error of 26% (0.53 eV; always guessing the measured median gives 15%), too strong in 21 of 26, with the right sign in 48 of 62 changes over 0.1 eV. Whether the flat cluster of six is the lower gave the observed wetting in 50 of 59 pairs, and wrongly said 'wets' in 9 and 'does not wet' in 0, while guessing that metals alone are wetted gets 50. No nitride, silica or passivated face was among these. A search of twice the effort from another seed, on 25 random pairs of this sort, ended over 0.1 eV lower for 8 of 129 structures and as much higher for 1 (by at most 1.2 eV, or 11% of that one's binding against free atoms). It found 6 forms that the first hadn't, and missed 3. With a denser mesh (and a metal one layer thicker) or a wider sheet, the binding per atom of 12 clusters of four against free atoms moved by at most 0.09 eV (2%). Heaped less flat moved by at most 0.11 eV (10% of its mean size), but for one case whose new search missed the lowest heap, by 2.0 eV.", "doubts": ["Some of these results are doubtful; see the notes after them."], "agreement_on_the_sign": {"binding per atom, against lone adatoms": "all 4 methods agree"}, "reacted_over_the_lowest_intact_in_r²SCAN+rVV10_eV": -7.73, "structures_in_r²SCAN+rVV10": {"surface_cell_ang": [[11.53, 0.0], [-5.77, 9.99]], "flat": {"shape": "planar", "raised_atoms": 0, "distances_between_neighbours_ang": [2.43, 2.43, 2.43, 2.43, 2.44, 2.44, 2.64, 2.68, 2.68], "each_atom's_nearest_in_the_slab_ang": ["H 2.81, H 2.92", "H 2.99, H 3.29, H 3.35", "H 2.98, H 3.33, H 3.35", "H 2.98, H 3.32, H 3.38", "H 2.80, H 2.95", "H 2.86, H 2.95"], "heights_over_the_clean_slab's_highest_atom_but_H_ang": [3.02, 3.21, 3.23, 3.22, 3.04, 3.08], "largest_move_of_a_slab_atom_but_H_ang": 0.03, "bader_charge_e": -0.27, "atoms'_Hirshfeld_moments_muB": [0.7, 0.9, 0.7, 0.7, 0.7, 0.7], "moment_of_the_cell_muB": 4.4, "work_function_eV": 5.37, "binding_within_the_cluster_lifted_off_and_frozen_eV": 19.72, "binding_of_that_frozen_cluster_to_the_slab_eV": 1.18, "distance_to_its_periodic_image_ang": 6.7, "atoms_from_its_middle_ang": ["Pt -2.43 -1.37 -0.11", "Pt -0.01 -1.57 0.08", "Pt -1.31 0.78 0.09", "Pt 1.32 0.76 0.09", "Pt 2.41 -1.40 -0.10", "Pt 0.02 2.80 -0.06"], "nearest_slab_atoms_ang": ["H 3.18 -0.79 -2.72", "H -2.34 -2.38 -2.73", "H -0.96 3.19 -2.72", "H -2.89 -0.13 -2.72", "H 1.51 -2.39 -2.72", "H 1.27 2.55 -2.71", "H 0.97 -0.07 -2.75", "H -0.47 0.93 -2.77", "H -0.62 -0.82 -2.75"]}, "heaped": {"shape": "three-dimensional", "raised_atoms": 3, "distances_between_neighbours_ang": [2.48, 2.48, 2.48, 2.49, 2.51, 2.51, 2.52, 2.54, 2.55], "each_atom's_nearest_in_the_slab_ang": ["H 1.78, C 2.32", "H 2.68, H 3.07", "H 4.13", "H 4.11", "H 1.77, C 2.30", "H 5.08"], "heights_over_the_clean_slab's_highest_atom_but_H_ang": [2.02, 2.83, 4.28, 4.27, 2.01, 5.22], "largest_move_of_a_slab_atom_but_H_ang": 0.22, "bader_charge_e": -0.19, "atoms'_Hirshfeld_moments_muB": [0.0, 0.4, 0.3, 0.3, 0.0, 0.9], "moment_of_the_cell_muB": 2.0, "highest_filled_and_lowest_empty_level_on_the_mesh_from_the_vacuum_eV": [-4.85, -4.17], "binding_within_the_cluster_lifted_off_and_frozen_eV": 19.13, "binding_of_that_frozen_cluster_to_the_slab_eV": 2.27, "distance_to_its_periodic_image_ang": 7.1, "atoms_from_its_middle_ang": ["Pt -1.54 -1.64 -1.42", "Pt 0.29 -0.18 -0.60", "Pt -0.62 -2.06 0.84", "Pt 1.53 1.50 0.84", "Pt 0.75 2.13 -1.43", "Pt -0.42 0.25 1.78"], "nearest_slab_atoms_ang": ["H 0.66 1.89 -3.18", "H -1.49 -1.70 -3.20", "C -0.13 2.70 -3.47", "C -2.17 -0.78 -3.48", "H -1.78 0.17 -3.12", "H 0.17 3.73 -3.26", "H -1.14 2.50 -3.12", "H -3.22 -0.90 -3.22", "H 2.86 2.30 -2.97", "H 0.88 -1.10 -3.05", "H 0.29 -3.29 -2.99", "H -3.39 -3.29 -3.01", "H 2.19 0.07 -3.01", "H -1.06 -4.41 -3.05", "C 1.88 -0.89 -3.43"]}, "reacted": {"shape": "three-dimensional", "distances_between_neighbours_ang": [2.58, 2.68, 2.68, 2.79, 2.82, 3.02, 3.09], "each_atom's_nearest_in_the_slab_ang": ["C 2.08, Si 2.27", "Si 2.29, Si 2.40, Si 2.41, Si 2.51, Si 2.52", "H 1.66, C 2.06", "C 2.04, Si 2.32, Si 2.33", "C 2.05, Si 2.29", "H 1.74, C 2.09, Si 2.39"], "heights_over_the_clean_slab's_highest_atom_but_H_ang": [0.11, -2.06, 1.25, -0.69, 0.27, -0.51], "slab_bonds_parted": {"C–H": 1, "C–Si": 4, "Si–Si": 2}, "largest_move_of_a_slab_atom_but_H_ang": 3.24, "atoms'_Hirshfeld_moments_muB": [0.0, 0.0, 0.0, 0.0, 0.0, 0.0], "moment_of_the_cell_muB": 0.0, "highest_filled_and_lowest_empty_level_on_the_mesh_from_the_vacuum_eV": [-4.65, -4.28], "distance_to_its_periodic_image_ang": 6.3, "atoms_from_its_middle_ang": ["Pt 2.35 -1.08 0.38", "Pt -0.58 0.51 -1.79", "Pt 1.16 1.03 1.52", "Pt -2.66 -1.79 -0.42", "Pt -0.18 -1.48 0.54", "Pt -0.09 2.81 -0.24"], "nearest_slab_atoms_ang": ["H -0.31 1.62 1.02", "C -1.99 -1.67 1.51", "C 2.21 0.37 3.16", "C 2.75 -2.56 1.78", "C -0.08 4.10 1.41", "Si 3.03 -1.96 -1.59", "Si -1.11 2.59 -2.59", "Si -0.68 -2.17 -1.58", "Si -2.65 -0.72 -2.47", "Si -4.85 -2.27 -1.15", "Si 1.57 1.04 -0.83", "Si -0.79 4.62 -1.63", "Si 1.14 -0.99 -2.56", "H 1.91 1.12 3.91", "Si -2.92 1.39 -1.52", "H 3.57 -2.17 2.39", "H -2.22 -0.74 2.03", "H 4.03 0.93 0.67", "H 0.41 3.59 2.24", "H -1.11 4.33 1.69", "H -2.01 -2.55 2.15", "H 1.87 -2.72 2.41", "H 3.30 0.43 3.04", "H 0.45 5.03 1.21", "H 3.05 -3.51 1.33", "H 1.95 -0.62 3.52", "H -2.26 1.41 0.89", "H -3.78 0.58 0.63", "H -3.09 -4.43 0.73", "H 0.84 -4.25 0.61", "H 2.64 3.78 0.80", "H 5.36 -1.55 0.83", "H -5.13 -2.92 1.24", "H 4.87 -3.18 0.37", "C -5.80 -2.52 0.47", "C -3.20 1.45 0.35"]}}, "lone_adatom": {"in_r²SCAN+rVV10": {"each_atom's_nearest_in_the_slab_ang": ["C 2.03, Si 2.16"], "heights_over_the_clean_slab's_highest_atom_but_H_ang": [-0.3], "slab_bonds_parted": {"C–Si": 1}, "largest_move_of_a_slab_atom_but_H_ang": 1.62, "atoms'_Hirshfeld_moments_muB": [0.0], "moment_of_the_cell_muB": 0.0, "highest_filled_and_lowest_empty_level_on_the_mesh_from_the_vacuum_eV": [-4.24, -3.23]}}, "free_atom's_unpaired_electrons": {"r²SCAN+rVV10": 2.0}, "bulk_metal_cohesive_energy_eV": {"r²SCAN+rVV10": 6.11}, "clean_slab_in_r²SCAN+rVV10": {"band_edges_from_the_vacuum_on_a_3x3_mesh_through_Gamma_eV": [-3.96, -2.72]}, "other_runs": "Those of the lone adatom, the clean slab and the other references are in this pair's record of two atoms, and each smaller cluster's in its own.", "notes_on_the_results": {"doubts": ["The lone adatom has reacted with the surface and this cluster hasn't, so its bindings against lone adatoms include the cost of undoing that, and don't say how atoms bind when they meet on the intact surface.", "The lowest cluster of 3 lies at another depth than this size's, by over 1.5 Å. So a binding that counts from such a one includes a change of place, and can be large and of either sign.", "With 5 and 6 Pt a learned potential gave a lower structure that came too near its periodic image, such as an endless chain, so a larger cell may hold a lower and longer shape.", "No structure on an intact surface was found with 1 Pt, so the energies use the reacted one, and include its reaction.", "With 2, 3, 4, 5 and 6 Pt a reacted structure lies lower in r²SCAN+rVV10, so the intact ones that the energies use are only metastable.", "The program questioned the state or energy of the flat cluster in HSE06+D3(BJ) (small_band_overlap), the free atom in PBEsol (fractionally_occupied_shell) and the free atom in rev-vdW-DF2 (fractionally_occupied_shell)."]}, "run_times": ["relaxations with a learned potential, and not DFT, 5 runs (105 atoms): 1 to 29 s each on one shared H100.", "search for a cluster's structures on the learned potential PET-MAD-S v1.6.0 (105 atoms): 670 s on 8 vCPUs (Intel Xeon).", "search for a cluster's structures on the learned potential PET-OMat-S v1.0.0 (105 atoms): 1,072 s on 8 vCPUs (AMD EPYC).", "r²SCAN+rVV10 points of a first look at a cluster, in the DFT code, 9 runs (105 atoms): 62 to 888 s each on 8 vCPUs (AMD EPYC, AMD EPYC 9755, Intel Xeon).", "r²SCAN+rVV10 points of a first look at a cluster (first steps chosen on PET-MAD-S v1.6.0, corrected to them), in the DFT code, 6 runs (105 atoms): 70 to 136 s each on 8 vCPUs (AMD EPYC, Intel Xeon).", "r²SCAN+rVV10 points of a first look at a cluster (first steps chosen on PET-OMat-S v1.0.0, corrected to them), in the DFT code, 11 runs (105 atoms): 88 to 725 s each on 8 vCPUs (AMD EPYC, Intel Xeon).", "r²SCAN+rVV10 points that relax a cluster (first steps chosen on PET-OMat-S v1.0.0, corrected to them), in the DFT code, 3 runs (105 atoms): 158 to 289 s each on 8 vCPUs (AMD EPYC).", "r²SCAN+rVV10 points that relax a cluster, in the DFT code, 4 runs (105 atoms): 73 to 131 s each on 8 vCPUs (AMD EPYC, Intel Xeon).", "r²SCAN+rVV10 points that relax a cluster (first steps chosen on PET-MAD-S v1.6.0, corrected to them), in the DFT code, 4 runs (105 atoms): 75 to 118 s each on 8 vCPUs (AMD EPYC).", "r²SCAN+rVV10 points that relax a cluster, with the search for lower states (first steps chosen on PET-OMat-S v1.0.0, corrected to them), in the DFT code, 2 runs (105 atoms): 603 to 1,381 s each on 16 vCPUs (AMD EPYC 9755, Intel Xeon).", "r²SCAN+rVV10 points that relax a cluster, with the search for lower states (first steps chosen on PET-MAD-S v1.6.0, corrected to them), in the DFT code, 3 runs (105 atoms): 391 to 1,253 s each on 16 vCPUs (AMD EPYC, Intel Xeon, Intel Xeon 6975P-C).", "search for a cluster's structures at the lone adatom's depth, on the learned potential PET-MAD-S v1.6.0, 2 runs (105 atoms): 393 to 554 s each on 16 vCPUs (AMD EPYC, Intel Xeon).", "search for a cluster's structures at the lone adatom's depth, on the learned potential PET-OMat-S v1.0.0, 2 runs (105 atoms): 368 to 417 s each on 16 vCPUs (AMD EPYC).", "r²SCAN+rVV10 points of a first look at a cluster (first steps chosen on PET-MAD-S v1.6.0, corrected to them), in the DFT code (105 atoms): 34 s on one H100.", "r²SCAN+rVV10 points of a first look at a cluster (first steps chosen on PET-OMat-S v1.0.0, corrected to them), in the DFT code (105 atoms): 23 s on one H100.", "r²SCAN+rVV10 points that relax a cluster (first steps chosen on PET-MAD-S v1.6.0, corrected to them), in the DFT code (105 atoms): 30 s on one H100.", "r²SCAN+rVV10 points that relax a cluster (first steps chosen on PET-OMat-S v1.0.0, corrected to them), in the DFT code (105 atoms): 28 s on one H100.", "r²SCAN+rVV10 points that relax a cluster, with the search for lower states (first steps chosen on PET-MAD-S v1.6.0, corrected to them), in the DFT code (105 atoms): 58 s on one H100.", "PBEsol points that relax a cluster, with the search for lower states (first steps chosen on PET-OMat-S v1.0.0, corrected to them), in the DFT code (105 atoms): 629 s on 16 vCPUs (AMD EPYC).", "rev-vdW-DF2 points that relax a cluster, with the search for lower states (first steps chosen on PET-OMat-S v1.0.0, corrected to them), in the DFT code (105 atoms): 754 s on 16 vCPUs (AMD EPYC).", "HSE06+D3(BJ) single point of a cluster on its slab, with the search for lower states, in the DFT code, 2 runs (105 atoms): 1,318 to 4,329 s each on 32 vCPUs (AMD EPYC).", "r²SCAN+rVV10 single points of a cluster lifted off its slab, with the search for lower states, in the DFT code, 2 runs (6 atoms): 449 to 668 s each on 8 vCPUs (AMD EPYC 9755, Intel Xeon).", "PBEsol points that relax a cluster, with the search for lower states (first steps chosen on PET-MAD-S v1.6.0, corrected to them), in the DFT code (105 atoms): 309 s on 16 vCPUs (Intel Xeon 6975P-C).", "rev-vdW-DF2 points that relax a cluster, with the search for lower states (first steps chosen on PET-MAD-S v1.6.0, corrected to them), in the DFT code (105 atoms): 179 s on 16 vCPUs (AMD EPYC)."]}